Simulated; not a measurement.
{"property": "migration barrier of a dopant or an impurity", "host": "BAs", "host_structure": "zinc-blende", "guest": "Sb", "defect": "Sb on a site of As, paired with a vacancy of As", "charge": -3, "method": "r²SCAN, with plane waves and PAW, in a periodic supercell.", "migration_barrier_eV": null, "no_result": "No start relaxed to a compact defect in an undistorted supercell.", "warnings_in_any_run_including_those_set_aside": {"cutoff_below_recommended": "The cutoff of 420 eV is below the recommended 500 eV.", "lost_moment": "An atom or the cell lost its initial magnetic moment."}, "run_times": ["a first look at one charge, with several r²SCAN relaxations side by side, in the DFT code (63 atoms): 423 s on 16 vCPUs (AMD EPYC).", "a stretch of the search, which is many r²SCAN relaxations and elastic bands, in the DFT code (63 atoms): 126 s on 16 vCPUs (AMD EPYC)."]}